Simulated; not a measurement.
{"film": "amorphous In–Ga–Zn oxide (In:Ga:Zn = 2:2:1)", "defect": "one added F", "series": "Added F atoms in amorphous In–Ga–Zn oxide (In:Ga:Zn = 2:2:1), from site to site", "method": "Plane-wave PAW DFT in our DFT code, at the one k-point (¼, ¼, ¼) and at the film's own fixed lattice. r²SCAN found the structures, with the middle of a smooth cutoff at 330 eV in the searches and then at 540 eV. HSE06, DD-PBE0 and HISS are single points at those structures, at 510 eV. DD-PBE0 has 1/ε∞ = 0.278 of exact exchange, by the film's calculated ε∞, and HISS is a double range-separated hybrid. An even number of electrons was relaxed without spin, and then tested for a lower magnetic state in r²SCAN, but not in the hybrids. \"HSE06, relaxed\" is no single point, but has each structure converged again in HSE06. At each charge DFT relaxed starting structures about the site. Where a first round of those gave a form of the wanted sort, with an even number of electrons, a learned potential proposed more. The lowest form of that sort was taken, which needn't be the lowest in the cell. Where hops were searched, it then settled, step by step, into any lower minimum that it reaches with its charge kept, either over less than 0.2 eV or, if that minimum is no hop away, by a way no higher than its lowest hop. The film wasn't annealed about it. Only the ion F⁻ was searched, between the film's atoms or in the place of an O that it pushes out. The first starts lay within about 3.5 Å of the chosen O, and were followed wherever they relaxed to. A hop moves the defect by over 1.5 Å, or changes which anions are bonded to each other. It keeps its charge all the way, and in r²SCAN has a barrier back of at least 0.15 eV. Ways on which the charge leaves for a band weren't aimed at, and don't count. A move of under 2.5 Å counts only if the ion both loses a metal and gains one. Changing places with an O was hardly searched. A hop may only cross the void that it's in, and leaving that can take several times as much, so the lowest doesn't show how mobile it is. A hop's barrier is r²SCAN's highest saddle over the start, with no zero-point energy or correction for images. Where it has several, those within 0.1 eV of that one were tested too, and some lower ones, as where its prefactor is large. Its rate adds the waiting time over any of them that lengthens the wait by a quarter or more in some method. An untested one may still be the slowest. A rate is along that one way, and counts no time in any minimum but the start. A hop's end may fall further. A single hop may be undone, so these aren't the activation energies of diffusion. Climbing-image nudged elastic bands (NEBs) ran towards the likeliest neighbouring minima. A saddle was sought at each hump, and any that converged was relaxed down both sides, until saddles, or NEBs with no hump, joined the two ends, or a few rounds had run. The lowest hops found are given, with each sort of end in turn. Rates are from harmonic transition-state theory with quantum modes and no thermal expansion, times Skodje and Truhlar's tunnelling factor for a parabolic barrier. A prefactor is one saddle's rate divided by exp(−barrier/kT), so it includes the zero-point energy, which the barrier leaves out. Every method's rate has r²SCAN's prefactor, in which any other mode within 15 cm⁻¹ of zero counts as 15. The modes are the whole cell's, at the lower cutoff. Structures and charges are r²SCAN's. A way that was still unjoined after a few rounds of NEBs was dropped, unless those put it under every joined hop, in which case more were run. In, Ga and Zn count as bonded to O, F or N within 2.65, 2.35 and 2.5 Å, and to Cl within 0.35 more. Two anions are bonded within 2.1 Å, or 2.3 with Cl. A metal's count of O leaves out an added O₂. Its bond to O is broken or made if it passes that length by 0.15 Å on both sides.", "film's_making": "The film is modelled by 8 cubic, periodic and stoichiometric cells of 168 atoms, with no surface and no hydrogen of their own. A learned potential cooled each from a melt, at 10 K/ps from 1,900 to 700 K, at no pressure. r²SCAN relaxed the cells to zero pressure, though a cube keeps a shear stress of about 1 GPa, and aged them: it put a vacancy (neutral, and +2) or a proton at each O, or a hydride beside each metal atom, relaxed, undid that and relaxed again, and kept any form that was over 0.04 eV lower with no O–O or metal–metal bond. A wider search can still find lower ones. A sputtered or ALD film isn't made so, and its structure may differ.", "known_errors": "At 14 sites of seven such defects in two compositions, r²SCAN's search was repeated with about twice the starts and paths. Two, of F and Cl in an O's place, found lower starts and hadn't ended. Of the others' 14 lowest barriers, eight stayed within 0.05 eV, and six fell, by 3 to 23%, so a lower hop is often missed. Converged again in cells four times as large, in r²SCAN at the lower cutoff, 13 barriers moved by 0.06 eV (root mean square; 4% of their mean), and one of them by about 20%. Another, which moves 26 atoms, didn't converge there. At the same structures, 94 r²SCAN barriers, none of them O₂'s, differed in VASP by 0.05 eV (root mean square; 4% of their mean), and the oxide ion's by 9%. Against the RPA at the same structures, 131 barriers of F, Cl, N₂ and the oxide ion differed by 8% in r²SCAN, 4% in HSE06, 5% in DD-PBE0 and 14% in HISS (root mean squares, over their mean of 1.3 eV). These defects' prefactors weren't tested, and nor was the harmonic approximation.", "lab_check": "We know of no measured barrier or rate that is surely this defect's, so these values are unchecked.", "cell": {"atoms": "In28 Ga28 Zn14 O98", "side_Å": 12.92, "film's_density_g/cm³": 5.88}, "site": "cell 1, site 137, an O that was chosen at random, apart from its cell's others", "charges": [{"charge": "−1", "start": {"it_is": "a fluoride ion", "its_anions": [{"atom": "F", "its_metals_(and_how_many_O_each_has)": "In at 2.13 Å (5 O), In at 2.14 Å (5 O)", "Bader_charge_e": -0.8}]}, "search": "21 relaxations at neighbouring places, 24 NEBs and 27 saddles, some of which may be the same", "hops": [{"hop": "F moves to another place", "its_move_Å": 3.76, "its_metals": {"kept": "none", "lost": "In2", "gained": "GaZn"}, "saddles_on_the_way": 3, "film's_change": {"furthest_move": "F by 3.76 Å", "move_over_0.5_Å": "1 F, 1 Zn and 3 O", "bonds_broken": "1 Ga–O and 1 Zn–O", "bonds_made": "1 In–O and 1 Zn–O"}, "saddle": {"its_unstable_mode_moves_most": "F", "its_anions": [{"atom": "F", "its_metals_(and_how_many_O_each_has)": "Ga at 1.84 Å (4 O)", "Bader_charge_e": -0.79}], "atoms_within_3.5_Å_of_the_moving_F_xyz": "F 0.00 0.00 0.00; Ga -0.39 1.77 0.31; O -0.07 1.87 -1.67; O -0.62 1.31 2.19; Zn 1.64 0.96 -1.87; O 0.53 -2.54 -0.81; Zn -1.04 -1.96 -1.66; O -0.84 -2.35 1.87; O 3.02 1.10 -0.50; O -2.17 2.40 0.51; O 2.24 -1.03 -2.19; In 1.00 -2.99 1.16; O 2.64 -1.72 1.21; O 0.76 3.30 0.30", "imaginary_wavenumber_cm⁻¹": 84}, "end": {"it_is": "a fluoride ion", "its_anions": [{"atom": "F", "its_metals_(and_how_many_O_each_has)": "Ga at 1.94 Å (4 O), Zn at 2.06 Å (3 O)", "Bader_charge_e": -0.8}]}, "end_over_the_start_eV": {"r²SCAN": 0.61, "HSE06": 0.61, "DD-PBE0": 0.63, "HISS": 0.71, "HSE06, relaxed": 0.61}, "barrier_eV": {"r²SCAN": 0.85, "HSE06": 0.82, "DD-PBE0": 0.84, "HISS": 0.93, "HSE06, relaxed": 0.82}, "barrier's_range_across_methods": {"eV": 0.11, "percent_of_their_mean": 13}, "zero-point_change_eV": -0.03, "other_saddles_that_slow_it": [{"over_r²SCAN's_highest_eV": {"r²SCAN": -0.12, "HSE06": -0.1, "DD-PBE0": -0.11, "HISS": -0.15}, "imaginary_wavenumber_cm⁻¹": 132, "zero-point_change_eV": -0.02, "prefactor_THz": {"100 °C": 8.9, "250 °C": 8.7, "400 °C": 8.6}}], "rates": {"100 °C": {"prefactor_THz": 15.0, "log10_of_the_rate_per_second": {"r²SCAN": 1.7, "HSE06": 2.1, "DD-PBE0": 1.8, "HISS": 0.7, "HSE06, relaxed": 2.1}, "range_in_decades": 1.5}, "250 °C": {"prefactor_THz": 14.0, "log10_of_the_rate_per_second": {"r²SCAN": 4.9, "HSE06": 5.2, "DD-PBE0": 5.0, "HISS": 4.2, "HSE06, relaxed": 5.2}, "range_in_decades": 1.0}, "400 °C": {"prefactor_THz": 14.0, "log10_of_the_rate_per_second": {"r²SCAN": 6.7, "HSE06": 6.9, "DD-PBE0": 6.8, "HISS": 6.1, "HSE06, relaxed": 6.9}, "range_in_decades": 0.8}}, "notes": ["Its rates count the other saddle given too, while the barrier and the prefactor beside them are those of r²SCAN's highest alone. A height over it is from single points at both saddles, as the search left them, with spin tested only at a narrow gap. Relaxed HSE06 takes HSE06's."]}, {"hop": "F moves to another place", "its_move_Å": 4.46, "its_metals": {"kept": "none", "lost": "In2", "gained": "In3Ga"}, "saddles_on_the_way": 1, "film's_change": {"furthest_move": "F by 4.46 Å", "move_over_0.5_Å": "1 F and 2 O", "bonds_made": "1 Zn–O"}, "saddle": {"its_unstable_mode_moves_most": "F", "its_anions": [{"atom": "F", "its_metals_(and_how_many_O_each_has)": "Ga at 2.03 Å (4 O), In at 2.19 Å (4 O), In at 2.21 Å (5 O)", "Bader_charge_e": -0.8}], "atoms_within_3.5_Å_of_the_moving_F_xyz": "F 0.00 0.00 0.00; Ga -1.95 0.50 0.28; In 0.52 0.08 2.13; In 0.03 -1.03 -1.95; O -0.91 1.58 1.52; O 1.14 -2.17 -0.28; O -1.98 -0.31 -1.46; O 2.21 0.81 1.31; O 1.75 0.16 -2.06; O -2.36 -1.13 1.12; In 2.93 1.05 -0.64; In -0.20 -3.16 0.92; O 0.37 -1.90 2.81; In -0.35 3.43 0.56", "imaginary_wavenumber_cm⁻¹": 61}, "end": {"it_is": "a fluoride ion", "its_anions": [{"atom": "F", "its_metals_(and_how_many_O_each_has)": "In at 2.19 Å (4 O), In at 2.21 Å (4 O), Ga at 2.24 Å (4 O), In at 2.39 Å (4 O)", "Bader_charge_e": -0.81}]}, "end_over_the_start_eV": {"r²SCAN": 0.37, "HSE06": 0.35, "DD-PBE0": 0.34, "HISS": 0.32, "HSE06, relaxed": 0.34}, "barrier_eV": {"r²SCAN": 1.29, "HSE06": 1.34, "DD-PBE0": 1.35, "HISS": 1.44, "HSE06, relaxed": 1.35}, "barrier's_range_across_methods": {"eV": 0.15, "percent_of_their_mean": 11}, "zero-point_change_eV": -0.01, "rates": {"100 °C": {"prefactor_THz": 0.76, "log10_of_the_rate_per_second": {"r²SCAN": -5.5, "HSE06": -6.2, "DD-PBE0": -6.3, "HISS": -7.6, "HSE06, relaxed": -6.4}, "range_in_decades": 2.1}, "250 °C": {"prefactor_THz": 0.73, "log10_of_the_rate_per_second": {"r²SCAN": -0.5, "HSE06": -1.0, "DD-PBE0": -1.1, "HISS": -2.0, "HSE06, relaxed": -1.2}, "range_in_decades": 1.5}, "400 °C": {"prefactor_THz": 0.71, "log10_of_the_rate_per_second": {"r²SCAN": 2.2, "HSE06": 1.8, "DD-PBE0": 1.8, "HISS": 1.1, "HSE06, relaxed": 1.7}, "range_in_decades": 1.2}}}], "barriers_of_the_other_hops_that_were_found,_in_r²SCAN_at_the_lower_cutoff_eV": [2.5, 2.51]}], "note_on_the_runs": "A run of rough relaxations has up to four, with the time of all and the steps of the longest.", "run_times": ["rough r²SCAN relaxations of a search, in our DFT code, 6 runs (169 atoms): 140 to 849 s each on 4 vCPUs (AMD EPYC, Intel Xeon).", "rough r²SCAN bands, with their saddles and descents, in our DFT code, 24 runs (169 atoms): 679 to 4,738 s each on 4 vCPUs (AMD EPYC, Intel Xeon).", "r²SCAN saddle search and single point, in our DFT code, 2 runs (169 atoms): 237 to 300 s each on 8 vCPUs (AMD EPYC, Intel Xeon).", "single points in HSE06, DD-PBE0, HISS, with the search for lower states, in our DFT code (169 atoms): 51 s on one H100.", "HSE06 saddle search and single point, in our DFT code, 2 runs (169 atoms): 33 to 38 s each on one H100.", "r²SCAN relaxation and single point, in our DFT code, 2 runs (169 atoms): 251 to 258 s each on 8 vCPUs (AMD EPYC, Intel Xeon).", "single points in HSE06, DD-PBE0, HISS, with the search for lower states, in our DFT code, 3 runs (169 atoms): 623 to 802 s each on 16 vCPUs (AMD EPYC).", "HSE06 relaxation and single point, in our DFT code (169 atoms): 51 s on one H100.", "the whole cell's rough r²SCAN force constants, by finite differences, in our DFT code, 2 runs (169 atoms): 13,220 to 14,552 s each on 4 vCPUs (AMD EPYC).", "the whole cell's rough r²SCAN force constants, by finite differences, in our DFT code, 3 runs (169 atoms): 205 to 232 s each on one H100.", "HSE06 relaxation and single point, in our DFT code (169 atoms): 580 s on 16 vCPUs (AMD EPYC).", "single points in r²SCAN, HSE06, DD-PBE0, HISS, with the search for lower states, in our DFT code, 3 runs (169 atoms): 42 to 54 s each on one H100."]}